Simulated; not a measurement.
{"reaction": "RuF5 + SiF2 → Ru(SiF3)F4", "what": "Insertion in the gas: SiF2 inserts into the Ru–F bond.", "about": "One reaction of two uncharged molecules in the gas. The first is a precursor for atomic layer or chemical vapour deposition, a fragment of one or the product of its earlier exchanges, and the other a co-reactant, etchant, by-product or radical that it may meet. Such reactions run where doses overlap, and are only analogues of those on a surface. The reaction was listed by rule, so the same pair may react faster in another way, and its molecules may never have been made. Each is taken as a monomer, though some, such as BH3 and many of Al's, dimerise. Formulas show which atoms are joined, and no multiple bonds.", "method": {"program": "PySCF 2.15.1, in Gaussian basis sets with density fitting. Elements beyond Kr have scalar-relativistic core potentials, and lighter ones no relativity.", "search": "The learned potential OrbMol-v2 searched each molecule's shapes, conformers and spins. It sought the path from random guesses with the bonds half made, and by drawing the free molecules together, and followed each saddle down on both sides. Isomers of one complex are taken to interconvert freely.", "structures": "The lowest few forms of each molecule and the lowest path's saddles were relaxed in ωB97X-D3(BJ), in def2-TZVP with def2-SVP on C and H. So were that path's intermediates, and the reactants' complex and the deepest one where the potential binds them by over 34 kJ/mol, in one whole spin. That functional also gave the harmonic vibrations (by finite differences), the dipoles, the Mayer bond orders and the Hirshfeld charges, whose free atoms are spherical, spin-restricted Hartree–Fock ones.", "energies": "Single points on those structures in def2-TZVPD, with no counterpoise correction. ωB97M-V is the main method, and each molecule has the spin that is lowest in it. Open shells are unrestricted, and so is a singlet saddle, pair's complex or molecule with a partly filled d shell, where ωB97X-D3(BJ) finds that lower. Those states were tested for stability only in that functional, from which the others start. The d⁰ molecules of Cr, Ru and Os were tested too, unless a doubt says otherwise, but are taken as open shells only where all four functionals prefer that by 8 kJ/mol or more, since exact exchange favours it. Other singlet molecules are restricted and untested. r²SCAN has no exact exchange, and usually puts barriers too low. Spin–orbit coupling is left out, but for the levels of free O, OH and halogen atoms, which are from separate first-order PBE0 runs in our DFT code.", "CCSD(T)": "On restricted Hartree–Fock orbitals with a frozen core, in def2-TZVPP, plus MP2's change on going to def2-QZVPP. It isn't extrapolated to a complete basis. Transition metals' outer s and p shells, and the d shells of Ga to Br and In to I, are correlated in these valence bases with no counterpoise correction, which overbinds their saddles and complexes (by up to 26 kJ/mol, or 39%, in a few tests in MP2).", "thermal_terms": "Ideal gases at 1 bar, of rigid rotors with unscaled harmonic vibrations, each in one conformer. The entropy of modes under about 100 cm⁻¹ is damped by Grimme's formula. All the methods share these terms.", "rates": "Transition-state theory from the free reactants over each saddle, with Eckart's tunnelling. That is in series with their meeting, as hard spheres 5 Å across, and with the products' parting, by detailed balance with such a meeting (or for a single product, with its falling apart at kT/h). They're forward rates, in the limit of high pressure, with any complex in a steady state. An error of 10 kJ/mol changes one eightfold at 300 °C. The shared entropies' error can be tenfold too, and isn't in the spread."}, "known_errors": ["Against measurements on small molecules, ωB97M-V missed three of our five marks. Its reaction enthalpies are off by 7 kJ/mol on average (8%) in 27 cases with no transition metal, which passed, and by 20 (24%) in 14 with one, which missed. Its 16 rates of abstraction are off threefold on average, which passed. Its 12 other rates are off twentyfold, and their changes between like cases by 106%, which missed. The worst are its only two of transition metals: Ti(NMe2)4 with NH3 is ten million times too slow, for no known reason, and Fe(CO)4 with H2, which changes spin, 20,000 times too fast. Its 20 activation energies are off by 7 kJ/mol (42%), which missed. In that order CCSD(T), which lacks that Ti case, is off by 6%, 16%, elevenfold, eightfold and 21%. Four more cases have no calculated rate. Nearly all the rates are of silanes and germanes, and none is of Mo, W, Ru, Rh or Ir, nor of an exchange between centres, a silylation, an addition to an oxo or a transfer of O.", "In 47 random cases with a rate, most of them small, a separate search from other random starts gave one over ten times higher in 1 (2%), by 300,000 times, and over ten times lower in 2.", "DFT refines only the potential's lowest saddle for a stage, unless that fails. "], "molecules": {"RuF5": {"spin": "quartet", "reacting_bonds": ["Ru–F 1.83 Å, order 0.89"], "charges_e": ["Ru +1.02"], "dipole_D": 0.68, "symmetry_number": 4}, "SiF2": {"spin": "singlet", "dipole_D": 1.09, "symmetry_number": 2}, "Ru(SiF3)F4": {"spin": "quartet", "reacting_bonds": ["Ru–Si 2.39 Å, order 0.87", "Si–F 1.56 Å, order 1.25"], "charges_e": ["Ru +0.78", "Si +0.57"], "dipole_D": 0.63, "symmetry_number": 4}}, "the_parted_bond_in_the_product": "Ru–F 3.23 Å, order 0.00", "reaction_enthalpy_at_298_K_kJ_mol": {"ωB97M-V": -413.1, "PW6B95-D3(BJ)": -408.9, "PBE0-D3(BJ)": -412.4, "r²SCAN-D4": -405.6, "CCSD(T)": -431.1, "range": "25.5 kJ/mol, 6% of their mean size", "signs": "agree"}, "of_which_zero_point_kJ_mol": 8.4, "reaction_entropy_at_298_K_J_mol_K": -166.2, "ωB97M-V_reaction_free_energy_at_1_bar_kJ_mol": {"100 °C": -350.2, "200 °C": -332.3, "300 °C": -314.5, "400 °C": -296.7}, "paths": [{"whole_spin": "quartet", "tries": 64, "path": "The lowest found. A lower one may exist.", "stages": [{"no_barrier": "On the potential the free reactants can fall together into the product with no barrier. ωB97X-D3(BJ) single points at 24 places on that approach, from +19 to -445 kJ/mol over those molecules in their lowest spins, show none over 4 kJ/mol, though one between two of them wouldn't show, and that functional and basis tend to bind more than ωB97M-V does."}], "lowest_complexes_found": [{"what": "the reactants' complex", "enthalpy_over_the_free_reactants_at_298_K_kJ_mol": {"ωB97M-V": -180.1, "PW6B95-D3(BJ)": -180.2, "PBE0-D3(BJ)": -172.9, "r²SCAN-D4": -145.6, "range": "34.6 kJ/mol, 20% of their mean size", "signs": "agree"}, "entropy_at_298_K_J_mol_K": -139.4, "parting": ["Ru–F 2.24 Å, order 0.18"], "forming": ["Ru–Si 3.48 Å, order 0.02", "Si–F 1.64 Å, order 0.92"], "charge_on_the_first_reactants_atoms_e": -0.26, "spin_on_them": 2.07}]}], "rates": {"no_saddle": "The methods enter only by the reaction's free energy, so their agreement says nothing of the rate's error.", "°C": [100, 200, 300, 400], "log10_rate_constant_cm3_per_molecule_and_s": {"hard spheres": [-9.5, -9.5, -9.4, -9.4]}, "ωB97M-V_log10_chance_per_collision": [0.0, 0.0, 0.0, 0.0], "ωB97M-V_limited_at_300_°C_by": "the reactants' meeting, so this is only a ceiling, and the need to line up can make the real rate far lower"}, "doubts": ["A single product has to lose its energy in collisions, so at a reactor's low pressure the rate can be far lower, or the product may fall apart in another way.", "Some of these results are doubtful; see the notes after them."], "notes_on_the_results": {"doubts": ["In ωB97X-D3(BJ) Ru(SiF3)F4 has a quartet form at least 150 kJ/mol lower, in which a new F–Si bond has formed, so it may not last."]}, "run_times": ["search over shapes, conformers and spins, with the learned potential OrbMol-v2, 3 runs (3 to 9 atoms): 10 to 46 s each on 4 vCPUs (AMD EPYC, Intel Xeon).", "ωB97X-D3(BJ) relaxations and vibrations, and single points in four functionals, in PySCF, 2 runs (6 to 9 atoms): 2,535 to 4,537 s each on 16 vCPUs (AMD EPYC, Intel Xeon).", "ωB97X-D3(BJ) relaxations and vibrations, and single points in four functionals, in PySCF (3 atoms): 40 s on 4 vCPUs (AMD EPYC).", "search for a reaction's path, with the learned potential OrbMol-v2 (9 atoms): 164 s on 16 vCPUs (AMD EPYC).", "ωB97X-D3(BJ) single points along a path, in PySCF (9 atoms): 1,006 s on 16 vCPUs (AMD EPYC).", "ωB97X-D3(BJ) relaxation of a complex, its vibrations, and single points in four functionals, in PySCF (9 atoms): 741 s on 16 vCPUs (AMD EPYC).", "CCSD(T) in a triple-zeta basis, and MP2 in that and a quadruple-zeta one, in PySCF (6 atoms): 1,750 s on 16 vCPUs (AMD EPYC).", "CCSD(T) in a triple-zeta basis, and MP2 in that and a quadruple-zeta one, in PySCF (3 atoms): 43 s on 4 vCPUs (AMD EPYC).", "CCSD(T) in a triple-zeta basis, and MP2 in that and a quadruple-zeta one, in PySCF (9 atoms): 13,720 s on 32 vCPUs (AMD EPYC)."]}